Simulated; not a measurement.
{"formula": "LaNiAl", "space_group": "P2_1/c", "property": "plasma frequency and Fermi velocity", "method": {"name": "r²SCAN", "program": "The DFT code and BoltzTraP2 26.3.1", "known_error": "In our tests on 28 metals, its plasma frequencies missed the measured ones by 13% in the median and were mostly too high, most of all in the magnets Fe and FeSn, at 1.7 and 2.6 times the measured."}, "notes": ["BoltzTraP2 interpolated the bands from 1696 irreducible k-points. The sums over the Fermi surface are at 300 K, without spin–orbit coupling. The plasma frequency is Drude's, unscreened. All electrons are taken to have one mean free path λ, which isn't calculated. Correlations that make electrons heavier are left out."], "structure": {"cell": {"a": 5.959, "b": 6.45, "c": 8.178, "beta": 125.8}, "sites": [["La", "4e", 0.201, 0.1359, 0.409], ["Ni", "4e", 0.3624, 0.6188, 0.3362], ["Al", "4e", 0.2854, 0.6278, 0.5938]], "relaxed_in": "r²SCAN", "starting_structure": "a guess, made by putting other elements into another crystal's structure, and relaxing or resizing it with learned potentials"}, "values": {"plasma_frequency_eV": 2.18, "rms_fermi_velocity_1e5_m_per_s": 3.22, "resistivity_times_mean_free_path_1e-16_ohm_m2": 35.7, "lowest_plasma_frequency_eV": 1.85, "highest_plasma_frequency_eV": 2.68, "resistivity_times_mean_free_path_along_best_axis_1e-16_ohm_m2": 26.4, "resistivity_times_mean_free_path_along_worst_axis_1e-16_ohm_m2": 43.6}, "ground_state": {"method": "r²SCAN", "program": "dft", "energy_above_hull_meV_per_atom": 0, "magnetic_order": "none"}, "notes_on_the_results": {"notes": ["The plasma frequency is 2.68 eV at 6° from [10−1], 1.89 along b and 1.85 at 16° from [101], with a root mean square of 2.18. On their own k-mesh, these sums have 0.37 states per eV and atom at the Fermi level.", "The resistivity times λ is 26.4 × 10⁻¹⁶ Ω m² at 2° from [10−1], 43.0 along b and 43.6 at 19° from [101], with a harmonic mean of 35.7."]}, "run_times": {"this_property": ["r²SCAN single point with band energies, 8 runs (12 atoms, 168 k-points): from 9 s (bands at 87 k-points) to 89 s (bands at 848 k-points) on 16 vCPUs, summing to 3.6 min.", "BoltzTraP2, band interpolation and Boltzmann transport, 4 runs (12 atoms): from 2 s (8 bands, 87 irreducible k-points) to 15 s (8 bands, 1,696 irreducible k-points) on 4 vCPUs (AMD EPYC), summing to 23 s.", "Together these used 60 vCPU-minutes."]}}